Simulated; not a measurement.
{"material": "C2/m Ga₄GeO₈(20-1) on F-43m InSb(111)A", "family": "junctions of semiconductors and insulators", "design": {"substrate": "InSb", "film": "Ga4GeO8", "fit": 1}, "method": "One abrupt interface between two stoichiometric slabs in vacuum, at 0 K, with the film strained to the substrate. Indices are on the axes of each space group's standard setting. Each crystal was relaxed beforehand in r²SCAN+rVV10 in VASP. The learned potential PET-MAD ranked its faces and endings, and with D3 chose the arrangement, and but for magnetic metals and some other magnets set the film's thinning and inner displacements and each slab's far face, which DFT holds as they are. r²SCAN+rVV10 in our DFT code (PAW, 480 eV, dipole correction) relaxed up to 6 Å on each side of the interface, and the same atoms of each slab alone, for up to three pairs of endings. The values are those of the pair with the highest work of separation less the cost of its two cuts, which is the potential's less what the bare slabs gain in DFT. Band edges are those of the unstrained bulk crystals in HSE06, plus any spin–orbit shift from r²SCAN in VASP, lined up by the atoms' potentials in each slab's middle, and followed to the interface along any field there.", "check_against_measurements": {"summary": "The valence offsets were compared with published measurements on 103 pairs, whatever face was measured, and the conduction offsets on 40, many of them derived from measured gaps. They were 0.91 and 0.93 eV off (root mean square). Half of the valence offsets were within 0.38 eV, but 19 missed by over 1 eV, and the worst by 3.9 eV. Sorted afterwards, those with a face that is said to be made neutral by a partly filled plane, or with a warning of a field, did no better than predicting no change, and those with a gap of over 6 eV were about 1.2 eV off. The work and the dipole are unchecked. About a fifth of the library was added after this comparison: most of its magnets, ordered alloys and semimetals, every crystal of over 24 atoms, and those with Pr, Nd or a noble gas.", "properties": {"valence offset": {"bar": "missed, with a mean error in a change of 0.92 eV, against a bar of 0.35 and 1.76 for predicting no change", "least_change_taken_as_resolved": "0.95 eV"}, "conduction offset": {"bar": "missed, with a mean error in a change of 0.70 eV, against a bar of 0.35 and 1.42 for predicting no change", "least_change_taken_as_resolved": "0.95 eV"}}}, "known_limit": "Our DFT code often warns that a k-mesh, which is shifted off Γ, lacks the crystal's symmetry. For 107 bulk crystals with that warning, the HSE06 gaps were within 0.1 eV of VASP's. Its effect on the slabs is untested.", "warnings": ["Nothing tests how far the two crystals would react in time, or whether this interface could be grown. Other faces, endings or oxygen contents can give very different values."], "caution": "Some of these results are doubtful; see the notes after them.", "substrate": {"formula": "InSb", "space_group": "F-43m", "lattice_lengths_A": [6.528, 6.528, 6.528], "face": "(111)A", "cells_in_the_ending": 4, "outer_planes_before_relaxing": "Sb, In₄ at 2.8 Å", "on_the_relaxed_bare_face": "each element's outermost atom lies at a depth of 0.0 Å for Sb and 2.0 Å for In", "hse06_gap_eV": 0.09, "r2scan_rvv10_gap_without_spin_orbit_coupling_eV": 0.09, "spin_orbit_coupling_included": true, "bare_ionisation_energy_eV": 4.57, "bare_electron_affinity_eV": 4.48}, "film": {"formula": "Ga4GeO8", "space_group": "C2/m", "lattice_lengths_A": [12.183, 3.007, 9.402], "face": "(20-1)", "cells_in_the_ending": 1, "outer_planes_before_relaxing": "O, Ga at 1.0 Å, GaO₂ at 2.2 Å, O at 2.6 Å", "on_the_relaxed_bare_face": "each element's outermost atom lies at a depth of 0.0 Å for O, 0.8 Å for Ga and 3.0 Å for Ge", "note": "The lattice lengths are the unstrained crystal's, and the bare levels the strained film's.", "hse06_gap_eV": 4.25, "r2scan_rvv10_gap_without_spin_orbit_coupling_eV": 3.02, "spin_orbit_coupling_included": true, "bare_ionisation_energy_eV": 9.79, "bare_electron_affinity_eV": 5.54}, "fit": "3 cells of Ga₄GeO₈(20-1) on 4 of InSb(111)A, with [132] along [10-1], in 73.8 Å² and 165 atoms; the film is strained by +3.6% and +2.3% in the plane and −2.9% along its normal", "values": {"valence_offset_eV": -3.27, "conduction_offset_eV": 0.89, "work_of_separation_J_per_m2": 0.71, "shortest_distance_across_A": 2.23, "interface_dipole_eV": 1.95, "alignment": "straddling (type I), with the lower conduction edge in InSb and the higher valence edge in InSb"}, "standard_errors": {}, "definitions": {"valence_offset_eV": "The film's valence edge less the substrate's.", "conduction_offset_eV": "The film's conduction edge less the substrate's.", "work_of_separation_J_per_m2": "The energy to part the interface into two relaxed slabs, with the film still strained.", "shortest_distance_across_A": "The shortest distance between an atom of the substrate and one of the film.", "interface_dipole_eV": "How far joining raises the film's levels against the substrate's, from where a common vacuum level puts them."}, "search": ["the learned potential PET-MAD, with D3's dispersion, relaxed 32 placings of 2 pairs of endings, and has a work of separation of 0.87 J/m² for this one", "InSb(111)A is made neutral by a partly filled outer plane, and ends, before relaxing and in 4 cells of its face, in Sb, In₄ at 2.8 Å", "Ga₄GeO₈ ends, before relaxing and in one cell of its face, in O, Ga at 1.0 Å, GaO₂ at 2.2 Å, O at 2.6 Å"], "other_endings": ["in the same DFT with InSb ending in In₃, Sb₄ at 0.9 Å, which ranks 0.15 J/m² behind: valence offset −4.45 eV, conduction offset −0.29 eV, dipole +1.15 eV and work of separation 0.48 J/m², with a bare ionisation energy of 4.19 eV for InSb and O–In nearest across (its joined cell's furthest atom, of In, moved 0.83 Å; less sure, for a field in a slab, charge in r²SCAN's own bands and states deep in a bare slab's gap)"], "bonding": "shortest distance across 2.23 Å (O–In, the film's atom first); contacts within 1.17 times their covalent radii and 0.7 Å of both atoms' shortest: O–In 4.1 per nm² at 2.23–2.25 Å, Ga–Sb 2.7 per nm² at 2.68 Å", "structure": {"cell_A": [[9.231, 0.0, 0.0], [-4.616, 7.995, 0.0], [0.0, 0.0, 53.76]], "symbols": "Sb Sb Sb In In In In Sb Sb Sb Sb In In In In Sb Sb Sb Sb In In In In Sb Sb Sb Sb In In In In Sb Sb Sb Sb In In In In Sb Sb Sb Sb In In In In Sb O Ga O O Ga O Ge O Ga O O Ga O O Ga O O Ga O Ge O Ga O O Ga O O Ga O O Ga O Ge O Ga O O Ga O O Ga O O Ga O Ge O Ga O O Ga O O Ga O O Ga O Ge O Ga O O Ga O O Ga O O Ga O Ge O Ga O O Ga O O Ga O O Ga O Ge O Ga O O Ga O O Ga O O Ga O Ge O Ga O O Ga O O Ga O O Ga O Ge O Ga O O Ga O", "substrate_atoms": 48, "positions_from_the_learned_potential_A": [[9.16, 0.04, 6.9], [6.93, 3.9, 6.9], [4.7, 0.04, 6.9], [2.32, 0.72, 8.19], [-0.51, 5.63, 8.18], [6.93, 1.33, 8.19], [5.15, 5.63, 8.19], [2.31, 1.35, 10.94], [0.01, 5.32, 10.94], [6.92, 1.33, 11.01], [4.6, 5.32, 10.94], [4.62, 2.66, 11.9], [2.31, 6.66, 11.9], [0.0, 2.66, 11.9], [-2.31, 6.66, 11.9], [4.62, 2.66, 14.73], [2.31, 6.66, 14.73], [0.0, 2.66, 14.73], [-2.31, 6.66, 14.73], [-2.31, 4.0, 15.67], [-4.62, 7.99, 15.67], [2.31, 4.0, 15.67], [0.0, 7.99, 15.67], [-2.31, 4.0, 18.5], [-4.62, 7.99, 18.5], [2.31, 4.0, 18.5], [0.0, 7.99, 18.5], [-0.0, 5.33, 19.44], [2.31, 1.33, 19.44], [4.62, 5.33, 19.44], [6.92, 1.33, 19.44], [-0.0, 5.33, 22.27], [2.31, 1.33, 22.27], [4.62, 5.33, 22.27], [6.92, 1.33, 22.27], [2.31, 6.64, 23.12], [4.6, 2.68, 23.11], [-2.32, 6.66, 23.3], [0.03, 2.68, 23.14], [2.2, 6.58, 25.96], [4.48, 2.65, 25.95], [-2.61, 6.5, 26.19], [0.31, 2.85, 26.05], [8.92, 0.24, 26.71], [6.97, 3.62, 26.71], [-0.22, 7.89, 26.42], [3.26, 4.57, 27.67], [1.13, 3.33, 28.84], [0.8, 6.69, 46.86], [4.78, 0.11, 46.03], [4.64, 3.58, 44.95], [-1.17, 7.33, 44.75], [-1.54, 5.34, 44.51], [-3.36, 6.07, 44.57], [4.31, 5.16, 43.89], [1.26, 6.95, 43.14], [-0.5, 7.71, 42.87], [-1.04, 5.63, 42.68], [5.55, 4.11, 42.74], [-2.39, 4.86, 41.63], [-0.4, 7.77, 40.94], [-3.13, 6.21, 40.65], [0.45, 6.47, 39.94], [3.38, 4.61, 39.0], [-0.9, 5.72, 38.86], [-2.9, 6.33, 38.74], [6.08, 4.41, 38.43], [4.54, 3.52, 37.85], [-0.08, 7.96, 37.27], [-0.33, 6.04, 36.96], [-2.34, 6.65, 36.84], [4.16, 5.09, 36.7], [5.55, 5.9, 35.76], [-0.11, 6.16, 35.05], [6.39, 4.6, 34.76], [-0.79, 7.54, 34.11], [5.15, 0.32, 33.04], [-2.15, 6.76, 33.02], [-2.63, 4.7, 32.88], [4.83, 5.47, 32.51], [1.74, 7.23, 31.91], [0.18, 6.37, 31.22], [-1.6, 7.08, 31.23], [-2.06, 5.12, 30.88], [4.43, 3.45, 30.8], [5.83, 4.28, 29.88], [4.89, 5.51, 28.85], [3.88, 1.36, 46.86], [3.25, 2.78, 46.03], [3.1, 6.24, 44.95], [1.91, 2.0, 44.75], [1.54, 0.01, 44.51], [-0.28, 0.74, 44.57], [2.77, 7.83, 43.89], [4.33, 1.62, 43.14], [2.58, 2.38, 42.87], [2.04, 0.3, 42.68], [4.01, 6.78, 42.74], [-3.93, 7.52, 41.63], [2.68, 2.44, 40.94], [-0.05, 0.88, 40.65], [3.53, 1.14, 39.94], [1.84, 7.28, 39.0], [2.18, 0.39, 38.86], [0.17, 1.0, 38.74], [4.54, 7.07, 38.43], [3.0, 6.18, 37.85], [2.99, 2.63, 37.27], [2.75, 0.71, 36.96], [0.74, 1.32, 36.84], [2.62, 7.75, 36.7], [8.62, 0.57, 35.76], [2.97, 0.83, 35.05], [4.85, 7.27, 34.76], [2.25, 2.18, 34.07], [3.65, 2.96, 33.09], [0.95, 1.39, 32.94], [-4.18, 7.39, 32.88], [7.89, 0.11, 32.52], [4.82, 1.9, 31.91], [3.29, 0.98, 31.22], [1.48, 1.72, 31.04], [-3.52, 7.67, 30.88], [2.89, 6.13, 30.8], [4.3, 6.93, 29.88], [8.27, 0.3, 28.84], [2.34, 4.03, 46.86], [1.71, 5.44, 46.03], [6.18, 0.91, 44.95], [0.37, 4.67, 44.75], [0.0, 2.68, 44.51], [-1.82, 3.4, 44.57], [5.85, 2.5, 43.89], [2.79, 4.29, 43.14], [1.04, 5.05, 42.87], [0.5, 2.97, 42.68], [7.09, 1.45, 42.74], [-0.86, 2.19, 41.63], [1.14, 5.1, 40.94], [-1.59, 3.55, 40.65], [1.99, 3.81, 39.94], [4.92, 1.95, 39.0], [0.64, 3.05, 38.86], [-1.36, 3.66, 38.74], [7.62, 1.74, 38.43], [6.08, 0.85, 37.85], [1.46, 5.29, 37.27], [1.21, 3.37, 36.96], [-0.8, 3.99, 36.84], [5.7, 2.42, 36.7], [7.09, 3.23, 35.76], [1.43, 3.49, 35.05], [7.93, 1.94, 34.76], [0.71, 4.85, 34.07], [2.07, 5.69, 33.1], [-0.64, 4.14, 32.94], [-1.14, 2.02, 32.86], [6.34, 2.8, 32.52], [3.28, 4.57, 32.01], [1.74, 3.68, 31.47], [-0.09, 4.43, 31.04], [-0.59, 2.33, 31.02], [6.0, 0.81, 30.75], [7.4, 1.62, 29.8], [6.69, 3.04, 28.84]], "relaxed_positions_A": [[9.16, 0.04, 6.9], [6.93, 3.9, 6.9], [4.7, 0.04, 6.9], [2.32, 0.72, 8.19], [-0.51, 5.63, 8.18], [6.93, 1.33, 8.19], [5.15, 5.63, 8.19], [2.31, 1.35, 10.94], [0.01, 5.32, 10.94], [6.92, 1.33, 11.01], [4.6, 5.32, 10.94], [4.62, 2.66, 11.9], [2.31, 6.66, 11.9], [0.0, 2.66, 11.9], [-2.31, 6.66, 11.9], [4.62, 2.66, 14.73], [2.31, 6.66, 14.73], [0.0, 2.66, 14.73], [-2.31, 6.66, 14.73], [-2.31, 4.0, 15.67], [-4.62, 7.99, 15.67], [2.31, 4.0, 15.67], [0.0, 7.99, 15.67], [-2.31, 4.0, 18.5], [-4.62, 7.99, 18.5], [2.31, 4.0, 18.5], [0.0, 7.99, 18.5], [0.0, 5.33, 19.44], [2.31, 1.33, 19.44], [4.62, 5.33, 19.44], [6.92, 1.33, 19.44], [0.0, 5.33, 22.27], [2.31, 1.33, 22.27], [4.62, 5.33, 22.27], [6.92, 1.33, 22.27], [2.3, 6.65, 23.17], [4.6, 2.67, 23.16], [-2.3, 6.67, 23.32], [-0.03, 2.65, 23.16], [2.4, 6.7, 26.03], [4.55, 2.72, 26.02], [-2.48, 6.57, 26.27], [0.45, 3.01, 25.91], [9.12, 0.42, 26.77], [7.1, 3.66, 26.74], [-0.06, 7.95, 26.54], [3.22, 4.58, 27.79], [1.08, 3.3, 28.91], [0.85, 6.72, 46.9], [4.83, 0.14, 46.07], [4.69, 3.61, 44.99], [-1.12, 7.36, 44.79], [-1.49, 5.37, 44.55], [-3.31, 6.1, 44.61], [4.36, 5.19, 43.93], [1.31, 6.98, 43.18], [-0.45, 7.74, 42.91], [-0.99, 5.66, 42.72], [5.6, 4.14, 42.77], [-2.34, 4.89, 41.67], [-0.35, 7.79, 40.98], [-3.08, 6.24, 40.69], [0.5, 6.5, 39.98], [3.43, 4.64, 39.04], [-0.85, 5.75, 38.9], [-2.85, 6.36, 38.78], [6.13, 4.44, 38.47], [4.59, 3.54, 37.89], [-0.03, 7.99, 37.31], [-0.28, 6.06, 37.0], [-2.29, 6.68, 36.88], [4.21, 5.12, 36.74], [5.6, 5.93, 35.79], [-0.06, 6.18, 35.09], [6.44, 4.63, 34.8], [-0.73, 7.57, 34.14], [5.23, 0.36, 33.12], [-2.1, 6.79, 33.08], [-2.55, 4.74, 32.91], [4.89, 5.51, 32.61], [1.8, 7.28, 31.99], [0.23, 6.41, 31.31], [-1.56, 7.1, 31.28], [-2.03, 5.16, 30.93], [4.49, 3.49, 30.88], [5.88, 4.3, 29.92], [4.92, 5.52, 28.89], [3.93, 1.39, 46.9], [3.3, 2.8, 46.07], [3.15, 6.27, 44.99], [1.96, 2.03, 44.79], [1.59, 0.04, 44.55], [-0.23, 0.77, 44.61], [2.82, 7.85, 43.93], [4.38, 1.65, 43.18], [2.63, 2.41, 42.91], [2.09, 0.33, 42.72], [4.06, 6.8, 42.77], [-3.88, 7.55, 41.67], [2.73, 2.46, 40.98], [0.0, 0.91, 40.69], [3.58, 1.17, 39.98], [1.89, 7.31, 39.04], [2.23, 0.42, 38.9], [0.22, 1.03, 38.78], [4.59, 7.1, 38.47], [3.05, 6.21, 37.89], [3.04, 2.66, 37.31], [2.8, 0.74, 37.0], [0.79, 1.35, 36.88], [2.67, 7.78, 36.74], [8.67, 0.6, 35.79], [3.02, 0.85, 35.09], [4.9, 7.3, 34.8], [2.32, 2.23, 34.07], [3.79, 2.97, 33.2], [1.01, 1.4, 32.99], [-4.11, 7.44, 32.91], [7.96, 0.15, 32.59], [4.88, 1.93, 31.99], [3.36, 1.01, 31.31], [1.58, 1.81, 31.09], [-3.47, 7.68, 30.93], [2.95, 6.16, 30.87], [4.35, 6.96, 29.92], [8.33, 0.34, 28.87], [2.39, 4.06, 46.9], [1.76, 5.47, 46.07], [6.23, 0.94, 44.99], [0.42, 4.69, 44.79], [0.05, 2.71, 44.55], [-1.77, 3.43, 44.61], [5.9, 2.52, 43.93], [2.84, 4.31, 43.18], [1.09, 5.08, 42.91], [0.55, 3.0, 42.72], [7.14, 1.48, 42.77], [-0.81, 2.22, 41.67], [1.19, 5.13, 40.98], [-1.54, 3.58, 40.69], [2.04, 3.84, 39.98], [4.97, 1.98, 39.04], [0.69, 3.08, 38.9], [-1.32, 3.69, 38.78], [7.67, 1.77, 38.47], [6.13, 0.88, 37.89], [1.5, 5.32, 37.31], [1.26, 3.4, 37.0], [-0.75, 4.01, 36.88], [5.75, 2.45, 36.74], [7.14, 3.26, 35.79], [1.48, 3.52, 35.09], [7.98, 1.97, 34.8], [0.78, 4.89, 34.07], [2.15, 5.81, 33.2], [-0.6, 4.19, 32.99], [-1.07, 2.06, 32.89], [6.41, 2.84, 32.58], [3.36, 4.62, 32.1], [1.8, 3.72, 31.8], [0.04, 4.47, 31.08], [-0.56, 2.35, 31.07], [6.06, 0.84, 30.82], [7.45, 1.65, 29.85], [6.73, 3.06, 28.87]], "largest_force_eV_per_A": 0.059}, "notes_on_the_results": {"warnings": ["The slab of InSb carries a field, by which its levels are put 0.24 eV lower at the interface than in its middle. The values are less sure for that.", "InSb's bare levels, and so the dipole, are those of its partly filled plane, and may be far from a real surface's. So may the line-up, where the crystals hardly bond.", "r²SCAN inverts InSb's bands, at least with spin–orbit coupling, so its shifts are those of its p and s levels at Γ, which were told apart once beforehand. Its edges are less sure for that.", "The joined cell has next to no gap in r²SCAN, so the offsets depend on how the states there are filled.", "The joined cell has rearranged, moving an atom of Sb in InSb by 1.7 Å, and another search could end elsewhere.", "Alone, the slab of InSb has rearranged, moving an atom of Sb by 2.8 Å. Its bare levels are that slab's, and the work is measured against it."]}, "run_times": ["structure search with the learned potential PET-MAD and D3 (165 atoms): 514 s on 16 vCPUs (AMD EPYC).", "r²SCAN+rVV10 potentials and edges of a bulk crystal in our DFT code, 2 runs (2 to 13 atoms): 5 to 10 s each on 16 vCPUs (AMD EPYC, Intel Xeon).", "HSE06 band edges of a bulk crystal in our DFT code, 2 runs (2 to 13 atoms): 6 to 13 s each on 16 vCPUs (AMD EPYC, Intel Xeon).", "r²SCAN+rVV10 relaxation of a slab in our DFT code, 5 runs (48 to 165 atoms): 56 to 544 s each on 16 vCPUs (AMD EPYC, Intel Xeon).", "r²SCAN+rVV10 single point of a slab in our DFT code, 2 runs (165 atoms): 241 to 252 s each on 60 vCPUs (AMD EPYC, Intel Xeon).", "r²SCAN+rVV10 single point of a slab in our DFT code, 3 runs (48 to 117 atoms): 50 to 205 s each on 16 vCPUs (AMD EPYC, Intel Xeon)."]}